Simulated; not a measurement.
{"series": "Adsorption of the methylchlorosilanes on amorphous Si₃N₄ with 4.3 NH₂ and 4.3 NH per nm², beyond DFT", "what_changes": "the number of Cl", "about": "These values are gathered from the members' own records, and the series may have further members that aren't given here. A pair of members is compared in the methods that have both. The methods disagree on it if two put it in opposite orders, each by more than any stated margin, and it's otherwise too close to tell if one is within that margin. Signs are counted likewise. A percentage is null where the mean size is within the margin. Agreement between methods doesn't show that they're right.", "quantities": [{"quantity": "adsorption energy, in eV", "methods_and_checks": ["Plane-wave PAW DFT, with one adsorbate in a periodic slab's cell. A learned potential proposed the poses, r²SCAN+rVV10 relaxed the best, and the other functionals took its lowest structure, which they relaxed again on metals and left as it was elsewhere, so another form may be lower in them. Each value is for the lowest structure found in which the adsorbate stays whole, counted from the clean slab and the free adsorbate, and is negative for binding. A member that reacted in every start, or in effect in its lowest structure, is missing. Reactions weren't searched for and no barrier was calculated, so a member with no remark on a lower product may be only metastable too. Members can also differ in their cell, as each one's coverage shows, and unlike surfaces in their slab's thickness and in how fully they're ended. The methods beyond DFT are single points on r²SCAN+rVV10's structures. The RPA takes the whole slab and PBEsol's orbitals, and rSE adds renormalised single excitations. A CCSD(T)-corrected value is RPA+rSE's on the slab, or failing that r²SCAN+rVV10's, plus CCSD(T)'s difference from it on a capped cluster."], "members": [{"member": "SiMe3Cl", "note": "0.9 per nm²; no bond to the surface; counted from a metastable form of the clean slab; in r²SCAN+rVV10 its class is unchecked against measurements; in CCSD(T) its class is unchecked against measurements", "CCSD(T)-corrected": -0.47, "RPA+rSE": -0.49, "RPA": -0.39, "r²SCAN+rVV10": -0.53, "rev-vdW-DF2": -0.48, "RPBE-D3": -0.57, "HSE06-D3": -0.63, "ωB97M-V": -0.59}, {"member": "SiCl4", "note": "0.9 per nm²; Si bonded to the surface's N at 1.70 Å, hydrogen-bonded, with 1 N–H bond of the slab opened; counted from a metastable form of the clean slab; in r²SCAN+rVV10 its class is unchecked against measurements; in RPA+rSE its class is unchecked against measurements", "RPA+rSE": -1.01, "RPA": -0.79, "r²SCAN+rVV10": -1.07, "rev-vdW-DF2": -1.02, "RPBE-D3": -0.95, "HSE06-D3": -1.34, "ωB97M-V": -1.14}], "agreement": {"margin": 0.05, "all methods": {"on_each_member's_sign": {"agree": 2, "disagree": 0}, "on_each_pair's_order": {"agree": 1, "disagree": 0}}, "RPA against RPA+rSE": {"on_each_member's_sign": {"agree": 2, "disagree": 0}, "on_each_pair's_order": {"agree": 1, "disagree": 0}, "mean_difference": 0.16, "mean_absolute_difference_as_percent_of_the_mean_size": 21.3, "mean_absolute_difference_in_changes_between_members_as_percent_of_their_mean_size": 23.1}, "r²SCAN+rVV10 against RPA+rSE": {"on_each_member's_sign": {"agree": 2, "disagree": 0}, "on_each_pair's_order": {"agree": 1, "disagree": 0}, "mean_difference": -0.05, "mean_absolute_difference_as_percent_of_the_mean_size": 6.7, "mean_absolute_difference_in_changes_between_members_as_percent_of_their_mean_size": 3.8}, "rev-vdW-DF2 against RPA+rSE": {"on_each_member's_sign": {"agree": 2, "disagree": 0}, "on_each_pair's_order": {"agree": 1, "disagree": 0}, "mean_difference": 0.0, "mean_absolute_difference_as_percent_of_the_mean_size": 1.3, "mean_absolute_difference_in_changes_between_members_as_percent_of_their_mean_size": 3.8}, "RPBE-D3 against RPA+rSE": {"on_each_member's_sign": {"agree": 2, "disagree": 0}, "on_each_pair's_order": {"agree": 1, "disagree": 0}, "mean_difference": -0.01, "mean_absolute_difference_as_percent_of_the_mean_size": 9.3, "mean_absolute_difference_in_changes_between_members_as_percent_of_their_mean_size": 26.9}, "HSE06-D3 against RPA+rSE": {"on_each_member's_sign": {"agree": 2, "disagree": 0}, "on_each_pair's_order": {"agree": 1, "disagree": 0}, "mean_difference": -0.235, "mean_absolute_difference_as_percent_of_the_mean_size": 31.3, "mean_absolute_difference_in_changes_between_members_as_percent_of_their_mean_size": 36.5}, "ωB97M-V against RPA+rSE": {"on_each_member's_sign": {"agree": 2, "disagree": 0}, "on_each_pair's_order": {"agree": 1, "disagree": 0}, "mean_difference": -0.115, "mean_absolute_difference_as_percent_of_the_mean_size": 15.3, "mean_absolute_difference_in_changes_between_members_as_percent_of_their_mean_size": 5.8}}}]}